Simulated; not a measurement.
{"formula": "Rb2Li14Hf3O14", "space_group": "Immm", "property": "orbital make-up of the electronic states", "method": {"name": "r²SCAN, with Löwdin's projections of the states", "program": "our DFT code", "known_error": "In our tests on 61 crystals, our DFT code and VASP agreed within 0.05 eV on a centre and 1 point on a share nine times in ten, but another choice of orbitals often changes a share by 10 to 60% of itself, and typically moves a centre by 0.1 eV, or by 0.3 for an early metal's d and 0.7 for a metal's p."}, "notes": ["Our DFT code projects the states on free atoms' orbitals, made orthogonal by Löwdin's method, and our own script averages over energy, so counts and shares are approximate.", "A shell's centre is the mean energy of the middle 80% of its filled states, over all its element's atoms, and its marks are the means around their 10% and 90% points. Its count includes its share of the bonds, so a formally empty shell has one too.", "What a shell has below the lowest energy that is counted, as in the 2s bands of N, O and F, is left out, so its count can be short.", "Energies are from the valence-band top, and states are counted down to −12 eV, or −17 for Rb 4p. A shell may have gaps between its marks, so its centre is a mean and needn't be a level. Weight in a distant band can pull a mark far out, and the centre too.", "The shares of the highest filled and the lowest empty state are means over any states that are degenerate with them. Those within 0.3 eV can differ, since a flatter band nearby can outweigh that state.", "These states are calculated without spin–orbit coupling, which would split Hf 5d and Rb 4p.", "The remaining notes are on the crystal's structure and ground state.", "The gap in r²SCAN is typically 20 to 30% too narrow, by our tests."], "caution": "Some of these results are doubtful; see the notes after them.", "values": {"filled_shells": {"Rb 4p": {"electrons_per_atom": 5.9, "centre_eV": -9.89, "lower_mark_eV": -10.3, "upper_mark_eV": -9.5}, "Hf 5d": {"electrons_per_atom": 1.8, "centre_eV": -2.57, "lower_mark_eV": -3.3, "upper_mark_eV": -1.5}, "O 2p": {"electrons_per_atom": 5.3, "centre_eV": -1.5, "lower_mark_eV": -3.0, "upper_mark_eV": -0.3}}, "shares_within_0.3_eV_of_the_valence_band_top_percent": {"O 2p": 97, "the rest": 3}, "shares_within_0.3_eV_of_the_conduction_band_bottom_percent": {"Hf 5d": 35, "O 2p": 10, "the rest": 55}, "shares_of_the_highest_filled_state_percent": {"O 2p": 97, "the rest": 3}, "shares_of_the_lowest_empty_state_percent": {"Hf 5d": 21, "O 2p": 6, "the rest": 73}}, "structure": {"cell": {"a": 7.253, "b": 7.749, "c": 12.483}, "sites": [["Rb", "4e", 0.2719, 0, 0], ["Li", "4g", 0, 0.3445, 0], ["Li", "8l", 0, 0.3575, 0.2698], ["Li", "16o", 0.2272, 0.3412, 0.1357], ["Hf", "2c", 0.5, 0.5, 0], ["Hf", "4i", 0, 0, 0.2298], ["O", "4f", 0.2133, 0.5, 0], ["O", "8l", 0, 0.1787, 0.3727], ["O", "8l", 0, 0.2089, 0.1315], ["O", "8m", 0.2849, 0, 0.2461]], "relaxed_in": "r²SCAN", "starting_structure": "a guess, made by putting other elements into another crystal's structure, and relaxing or resizing it with learned potentials"}, "ground_state": {"method": "r²SCAN", "program": "our DFT code", "energy_above_hull_meV_per_atom": 0, "magnetic_order": "none"}, "notes_on_the_results": {"notes": ["The highest energy at which Rb 4p holds most of the states is −9.37 eV, and the next band begins 5.90 eV above that.", "The rest of the states lies in shells that aren't named, such as most elements' outer s, or in no orbital, as between the atoms. At the conduction-band bottom it is so large that the named shells are a poor description. Most metals' empty p shells aren't projected on, so their neighbours' counts and shares take in part of that weight."]}, "run_times": {"this_property": ["Our DFT code, r²SCAN single point with density of states (33 atoms, 4×4×4 k-mesh, 9×9×9 k-mesh for the density of states): 24 s on 16 vCPUs (AMD EPYC)."]}}